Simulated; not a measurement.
{"formula": "K3Pt2O6", "space_group": "R-3", "property": "magnetic ground state among collinear orders", "method": {"name": "r²SCAN", "program": "dft", "known_error": "On oxides and halides that come out as metals without a U in our tests, it told rightly whether a magnet has a net moment or is an antiferromagnet in 25 of 44, and gave moments to 32 of 38 that have no magnetic order."}, "notes": ["The moments are spins alone, and a site's is that within a sphere whose radius is about 0.4 of its atom's shortest bond.", "A label such as Pt1 counts that element's sites, in the structure's order.", "The values with spin–orbit coupling rest on a further run, with no atom moved and the spins started along c. All the others leave it out.", "Without a U, r²SCAN can turn an insulating oxide or halide with moments into a metal.", "r²SCAN can give a metal moments that are too large, or that the real one lacks, and can choose the wrong order."], "caution": "Some of these results are doubtful; see the notes after them.", "values": {"magnetic_order": "ferromagnetic", "kind_of_order_is_decided_in_this_method": false, "net_moment_μB_per_formula_unit": 1.0, "magnetisation_T": 0.064, "site_moments_μB": {"Pt1": 0.16, "Pt2": 0.2, "Pt3": 0.17, "O1": 0.09, "O2": 0.08}, "spin_polarisation_at_fermi_level_percent": -81, "whole_band_gap_of_the_insulating_spin_eV": 2.74, "with_spin_orbit": {"sizes_of_spin_moments_μB": {"Pt": 0.0}, "net_spin_moment_μB_per_formula_unit": 0.0}, "without_it_on_the_same_k_points": {"sizes_of_spin_moments_μB": {"Pt": 0.17}, "net_spin_moment_μB_per_formula_unit": 1.0}, "list_of_orders": [{"order": "parallel spins", "energy_meV_per_magnetic_atom": 0}, {"order": "spins opposed in 2/3 of the Pt2–Pt3 pairs at 6.23 Å", "energy_meV_per_magnetic_atom": 0.5}, {"order": "no moments", "energy_meV_per_magnetic_atom": 18.7}]}, "structure": {"cell": {"a": 10.671, "c": 11.107}, "sites": [["K", "18f", 0.021, 0.393, 0.3542], ["Pt", "3a", 0, 0, 0], ["Pt", "3b", 0, 0, 0.5], ["Pt", "6c", 0, 0, 0.2493], ["O", "18f", 0.0182, 0.1443, 0.3746], ["O", "18f", 0.021, 0.1465, 0.8757]], "relaxed_in": "r²SCAN", "starting_structure": "a guess, made by putting other elements into another crystal's structure, and relaxing or resizing it with learned potentials"}, "ground_state": {"method": "r²SCAN", "program": "dft", "energy_above_hull_meV_per_atom": 0}, "notes_on_the_results": {"notes": ["By their coarse meshes of k-points, the list's energies can be several meV off.", "The polarisation is averaged over about 0.1 eV, and is negative since it favours the minority spin.", "The magnetic order is undecided, since the lowest states are too close to rank with confidence. One of them has opposed spins and no net moment, and the values are for another.", "No state is clearly lower than this one, of those found from 11 collinear starts. The list's distances and energies, per Pt, are from rougher runs with fewer k-points, on the structure relaxed from parallel spins. With the full k-points, and relaxed only where that promised a gain, the best other state lies 0.6 meV per Pt lower. That is so slight that parallel spins are shown by convention.", "The Pt ions lie on a symmetry axis and, by a rough count from the net moment, may have their d level partly filled, and no run started from a Jahn–Teller distortion that alternates from ion to ion. So r²SCAN could have missed a gap that needs such a distortion, or an order of the orbitals or charges.", "It is a half-metal, with its gap in the majority spin. The polarisation's average reaches an edge of that gap, so the polarisation isn't a half-metal's 100% in the other spin, and the crystal may only be near one.", "The moments vanish in a run with spin–orbit coupling, so the magnetic order that is given may exist only without it."]}}